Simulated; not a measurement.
{"series": "Thermal ALD on TiSi(210) from TiCl4", "what_changes": "the co-reactant", "about": "These values are gathered from the members' own records, and the series may have further members that aren't given here. A pair of members is compared in the methods that have both. The methods disagree on it if two put it in opposite orders, each by more than any stated margin, and it's otherwise too close to tell if one is within that margin. Signs are counted likewise. A percentage is null where the mean size is within the margin. Agreement between methods doesn't show that they're right.", "quantities": [{"quantity": "the width of the film's window of self-limited growth up to 400 °C, in K (25 for each temperature in it)", "methods_and_checks": ["Our own mean-field simulations of thermal ALD on one face of the film, every 25 °C from 50 to 650 °C, with rate constants from plane-wave DFT: rev-vdW-DF2's structures and vibrations, and each functional's single points. Doses are 10 Pa of the precursor for 2 s and 100 Pa of each co-reactant for 10 s. optB88-vdW is close kin to rev-vdW-DF2, and RPBE has no dispersion, which can give a molecule a false barrier to landing. The model has only the film's own surface and buries free carbon only where a quantity says so, so it can miss the decomposition that ends a real window. It assumes that by-products never return, so that an uphill cycle can run, that a dose of Si or B limits itself, and that just one layer of a compound film can react in a cycle, and mixes freely. It also assumes that H and a co-reactant's own species don't crowd the precursor's, though in DFT's layers they do. Many windows rest on that, so a note gives rev-vdW-DF2's value with shared crowding where it differs. Each cycle has its own list of steps, whose choice can change a carbon-bearing precursor's growth hundreds of times, and decide whether there is any. A full layer can jam, since a step's products need their whole size in it, which can give a false lack of growth. Growth can be very sensitive to those sizes: making one residue 7% smaller cut one cycle's a hundredfold, and giving fragments that differ only in H their own sizes, in place of one, moved some onsets by over 200 K, in several functionals alike. Growth counts as the film's where it's near its composition, the precursor doesn't go on depositing with its residues, and no one foreign solid stays favoured, with over one atom a nm² of its foreign elements on the face, through all the doses (in unlimited growth, the precursor's) of the last cycle, or of most of the last ones where they swing. One usually is after some dose, so a real film may be impure. Growth doesn't count as self-limited where a longer dose of the precursor, or of a co-reactant with Al or Zn, was found to raise the deposit steeply, to several layers. All four functionals put every checked deposition from a halide, a carbonyl or RuO4 too far uphill, by about half of its enthalpy's mean size, so a lack of growth, or etching, may be false even where they agree. This model missed our pass mark against published processes (70% of each outcome right, and temperatures within 50 K, better than guessing their median and 75% in order). So did an earlier version, whose cases guided its changes. It ran at its own doses, on flat faces, and is fitted to no case, but wasn't built blind to any. Growth counted, self-limited or not, at any temperature that the paper tried, unless one foreign solid stayed favoured. The figures are rev-vdW-DF2's. Its new cases are too few for a pass. Of 6 processes that grew the metal, it grew it in 3, but all of those are just old cases with one more dose. In 6 that grew an oxide or a nitride, it grew no metal, but nothing else either. For 7 precursors, its temperatures of decomposition were a mean 219 K from the published ones (42% of the absolute temperature; +162 K with its sign), or 120 K (23%; +40 K) if their carbon can become graphite, against 85 K for guessing their median. Many of the published ones are only upper bounds, and one is disputed. On the old cases, which are no test of the changes, it grew the metal in 19 of the 24 that did (RPBE in 4, and rev-vdW-DF2 in 2 if every adsorbate crowds every other), and wrongly in 3 of the 11 that didn't. It was off by 78 K (16%; +58 K) in 18 lowest reported temperatures of growth, against 47 K for guessing, and by 267 K (50%; +255 K) in 8 of decomposition, or 126 K (24%; +37 K) with graphite, against 86 K. Temperatures outside 50 to 650 °C count as those ends, and without graphite 9 of the 15 precursors didn't decompose below 650 °C. Most of the processes that grew the metal burn the ligands of Ru, Rh or Ir, and none confirms the model's growth from a chloride, or of a silicide or an aluminide. The model also missed our pass mark on published processes for Co, Cu, Ni, Pt, W and four nitrides, with no silicide or aluminide among them. They were listed beforehand, but the model was then changed after runs on closely related cycles, and a few weren't calculated. In rev-vdW-DF2 it grew the metal in 13 of 15 that did (7 if every adsorbate crowds every other, and 4 in RPBE), though two of those were only a Cu precursor's own decomposition. The count stayed at 13 until more of nitrogen's steps were added, which made it 14, but that came after these results had been seen, so the gain is no test. It grew the metal in just 2 of 12 more that had been set aside as poorer tests. It grew a conducting nitride in 2 of 10 that did, and only from 450 °C. Of 28 that gave an oxide, another nitride or nothing, it wrongly grew the conductor in 11 (4 with that crowding), and nothing in 14. With O₂ or O₃ as the only co-reactant, all 12 processes of Co, Cu, Ni and W really gave oxides, but it gave the metal in 7. It was off by a mean 122 K (23% of the absolute temperature; +89 K with its sign) in 11 lowest reported temperatures of growth, most of all on the nitrides, against 79 K for guessing their median. In 11 temperatures of decomposition, many only bounds and none on Cu or Ni, it was off by 264 K (51%; +264 K), or 135 K (26%; +84 K) with graphite, against 66 K. Those figures count as 650 °C the 2 that didn't grow below that, and the 7 that didn't decompose (1 with graphite)."], "members": [{"member": "Si2Cl6 and then H2", "note": "In rev-vdW-DF2 at 375 to 400 °C a dose converts or removes nearly all of the main solid in the one layer within reach, so with a deeper reach it might go on.", "rev-vdW-DF2": 0.0, "r²SCAN+rVV10": 0.0, "optB88-vdW": 0.0, "RPBE": 0.0}, {"member": "Si2H6", "rev-vdW-DF2": 0.0, "r²SCAN+rVV10": 0.0, "optB88-vdW": 0.0, "RPBE": 0.0}, {"member": "Si3H8", "rev-vdW-DF2": 0.0, "r²SCAN+rVV10": 0.0, "optB88-vdW": 0.0, "RPBE": 0.0}, {"member": "SiCl4 and then H2", "note": "In rev-vdW-DF2 at 400 °C a dose converts or removes nearly all of the main solid in the one layer within reach, so with a deeper reach it might go on.", "rev-vdW-DF2": 0.0, "r²SCAN+rVV10": 0.0, "optB88-vdW": 0.0, "RPBE": 0.0}, {"member": "SiH2Cl2", "rev-vdW-DF2": 0.0, "r²SCAN+rVV10": 0.0, "optB88-vdW": 0.0, "RPBE": 0.0}, {"member": "SiH2I2", "note": "TiCl3 leaves as fast as its vapour pressure in the model allows at 225 °C in optB88-vdW. That rate is an upper bound, and the pressure can be several powers of ten off, so any etching, onset or end of growth there is unsure.", "rev-vdW-DF2": 0.0, "r²SCAN+rVV10": 0.0, "optB88-vdW": 0.0, "RPBE": 0.0}, {"member": "SiH3CH3", "rev-vdW-DF2": 0.0, "r²SCAN+rVV10": 0.0, "optB88-vdW": 0.0, "RPBE": 0.0}, {"member": "SiH3Cl", "rev-vdW-DF2": 0.0, "r²SCAN+rVV10": 0.0, "optB88-vdW": 0.0, "RPBE": 0.0}, {"member": "SiH3N(CH3)2", "rev-vdW-DF2": 0.0, "r²SCAN+rVV10": 0.0, "optB88-vdW": 0.0, "RPBE": 0.0}, {"member": "SiH4", "rev-vdW-DF2": 0.0, "r²SCAN+rVV10": 0.0, "optB88-vdW": 0.0, "RPBE": 0.0}, {"member": "SiH4 and then H2", "note": "TiCl3 leaves as fast as its vapour pressure in the model allows at 200 °C in r²SCAN+rVV10. That rate is an upper bound, and the pressure can be several powers of ten off, so any etching, onset or end of growth there is unsure.", "rev-vdW-DF2": 0.0, "r²SCAN+rVV10": 0.0, "optB88-vdW": 0.0, "RPBE": 0.0}, {"member": "SiHCl3 and then H2", "note": "Up to 400 °C the film is etched as TiCl3 in only some functionals (350 to 400 °C in RPBE), so that may be their error. In rev-vdW-DF2 at 250 to 400 °C a dose converts or removes nearly all of the main solid in the one layer within reach, so with a deeper reach it might go on.", "rev-vdW-DF2": 0.0, "r²SCAN+rVV10": 0.0, "optB88-vdW": 0.0, "RPBE": 0.0}], "agreement": {"margin": 25.0, "all methods but RPBE": {"on_each_member's_sign": {"agree": 0, "disagree": 0, "too_close_to_tell": 12}, "on_each_pair's_order": {"agree": 0, "disagree": 0, "too_close_to_tell": 66}}, "all methods": {"on_each_member's_sign": {"agree": 0, "disagree": 0, "too_close_to_tell": 12}, "on_each_pair's_order": {"agree": 0, "disagree": 0, "too_close_to_tell": 66}}, "r²SCAN+rVV10 against rev-vdW-DF2": {"on_each_member's_sign": {"agree": 0, "disagree": 0, "too_close_to_tell": 12}, "on_each_pair's_order": {"agree": 0, "disagree": 0, "too_close_to_tell": 66}, "mean_difference": 0.0, "mean_absolute_difference_as_percent_of_the_mean_size": null, "mean_absolute_difference_in_changes_between_members_as_percent_of_their_mean_size": null}, "optB88-vdW against rev-vdW-DF2": {"on_each_member's_sign": {"agree": 0, "disagree": 0, "too_close_to_tell": 12}, "on_each_pair's_order": {"agree": 0, "disagree": 0, "too_close_to_tell": 66}, "mean_difference": 0.0, "mean_absolute_difference_as_percent_of_the_mean_size": null, "mean_absolute_difference_in_changes_between_members_as_percent_of_their_mean_size": null}, "RPBE against rev-vdW-DF2": {"on_each_member's_sign": {"agree": 0, "disagree": 0, "too_close_to_tell": 12}, "on_each_pair's_order": {"agree": 0, "disagree": 0, "too_close_to_tell": 66}, "mean_difference": 0.0, "mean_absolute_difference_as_percent_of_the_mean_size": null, "mean_absolute_difference_in_changes_between_members_as_percent_of_their_mean_size": null}}}]}